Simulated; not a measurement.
{"property": "nucleation of a metal on a surface: a small cluster, flat against heaped", "metal": "Bi", "atoms": 3, "substrate": "Ru(0001)", "series": ["Bi clusters on Ru(0001), by the number of atoms", "Clusters of 3 atoms on Ru(0001), by the metal", "Clusters of 3 Bi atoms, by the substrate"], "slab": "The slab was cut from the bulk crystal, and its lowest 32 atoms are held. Its cell has 64 atoms.", "method": "Plane-wave PAW DFT, with a dipole correction, a 3×3 k-mesh and 0.15 eV of Gaussian smearing, from which the energies are extrapolated to none. r²SCAN+rVV10 (cutoff 450 eV) chose the structures. RPBE (420 eV) and PBEsol (420 eV) relaxed those again wherever they give a value, with no wider search. Each of these has its own lattice constant, with r²SCAN+rVV10's c/a. In the DFT code each final energy had a search for lower electronic states with collinear spins, which doesn't try every magnetic order. There is no spin–orbit, zero-point or thermal term, and no vibrations were calculated. The free atom is in each method's lowest state, which needn't be the real atom's.", "search": "The learned potentials PET-MAD-S v1.6.0 and PET-OMat-S v1.0.0 (with D3) relaxed 200 random, grown and altered starts, and any that split or came within 4.3 Å of its periodic image was dropped. r²SCAN+rVV10 at 450 eV on a 2×2 k-mesh shifted off Γ began to relax 8 of their low structures, and went on with 3, of which 2 had the full settings. A potential also chose some of the relaxations' steps, but every structure here ends on DFT's own forces (at most 0.06 eV/Å, or 0.08 in the other relaxed methods).", "definitions": "A cluster is heaped if an atom sits on top of others, or stands over 1.2 Å above one and clearly further from the slab, so an upright one counts. Any other is called flat, and can be tilted, puckered or even three-dimensional. Either may be a saddle. One under which a bond of the slab has parted counts apart, as reacted. Reactions, alloying and defects weren't searched for. But for their difference, the energies are of the lower of flat and heaped, and a positive binding is a gain.", "known_errors": "This method missed our own marks against measurements. In r²SCAN+rVV10, dimers' binding on metals had a median error of 47% (0.09 eV; always guessing the measured median gives 34%), too strong in 6 of 14, with the right sign in 10 of 11 changes over 0.1 eV. Lone atoms' binding, nearly all on metals, had a median error of 26% (0.53 eV; always guessing the measured median gives 15%), too strong in 21 of 26, with the right sign in 48 of 62 changes over 0.1 eV. Whether the flat cluster of six is the lower gave the observed wetting in 50 of 59 pairs, and wrongly said 'wets' in 9 and 'does not wet' in 0, while guessing that metals alone are wetted gets 50. No nitride, silica or passivated face was among these. A search of twice the effort from another seed, on 25 random pairs of this sort, ended over 0.1 eV lower for 8 of 129 structures and as much higher for 1 (by at most 1.2 eV, or 11% of that one's binding against free atoms). It found 6 forms that the first hadn't, and missed 3. With a denser mesh (and a metal one layer thicker) or a wider sheet, the binding per atom of 12 clusters of four against free atoms moved by at most 0.09 eV (2%). Heaped less flat moved by at most 0.11 eV (10% of its mean size), but for one case whose new search missed the lowest heap, by 2.0 eV.", "energies_eV": {"binding per atom, against lone adatoms": {"r²SCAN+rVV10": 0.06, "RPBE": 0.04, "PBEsol": 0.07}, "binding of the last atom, against a lone adatom": {"r²SCAN+rVV10": 0.1, "RPBE": 0.06, "PBEsol": 0.11}, "binding per atom, against free atoms": {"r²SCAN+rVV10": 4.36, "RPBE": 3.64, "PBEsol": 4.65}}, "agreement_on_the_sign": {"binding per atom, against lone adatoms": "too close to tell, as a value is within 0.04 eV of zero"}, "forms_not_found": {"heaped": "The potentials' search gave no heaped structure, so DFT tried none."}, "structures_in_r²SCAN+rVV10": {"surface_cell_ang": [[10.79, 0.0], [5.39, 9.34]], "flat": {"shape": "planar", "raised_atoms": 0, "distances_between_neighbours_ang": [3.42, 3.42], "each_atom's_nearest_in_the_slab_ang": ["Ru 2.71, Ru 2.71, Ru 2.86", "Ru 2.71, Ru 2.79, Ru 2.79", "Ru 2.71, Ru 2.71, Ru 2.86"], "heights_over_the_clean_slab's_highest_atom_but_H_ang": [2.26, 2.32, 2.26], "largest_move_of_a_slab_atom_but_H_ang": 0.07, "bader_charge_e": 0.6, "atoms'_Hirshfeld_moments_muB": [0.0, 0.0, 0.0], "moment_of_the_cell_muB": 0.0, "work_function_eV": 4.47, "binding_within_the_cluster_lifted_off_and_frozen_eV": 2.21, "binding_of_that_frozen_cluster_to_the_slab_eV": 10.86, "distance_to_its_periodic_image_ang": 5.0, "atoms_from_its_middle_ang": ["Bi -2.89 0.61 -0.02", "Bi 0.00 -1.23 0.04", "Bi 2.89 0.61 -0.02"], "nearest_slab_atoms_ang": ["Ru -2.69 2.12 -2.26", "Ru 2.69 2.12 -2.26", "Ru 4.09 -0.33 -2.25", "Ru -4.09 -0.33 -2.25", "Ru 0.00 -2.64 -2.27", "Ru 1.33 -0.30 -2.24", "Ru -1.33 -0.30 -2.24"]}}, "lone_adatom": {"binding_against_the_free_atom_eV": {"r²SCAN+rVV10": 4.3, "RPBE": 3.6, "PBEsol": 4.57}, "in_r²SCAN+rVV10": {"each_atom's_nearest_in_the_slab_ang": ["Ru 2.73, Ru 2.73, Ru 2.73"], "heights_over_the_clean_slab's_highest_atom_but_H_ang": [2.21], "largest_move_of_a_slab_atom_but_H_ang": 0.08, "bader_charge_e": 0.24, "atoms'_Hirshfeld_moments_muB": [0.0], "moment_of_the_cell_muB": 0.0, "work_function_eV": 4.86}}, "free_atom's_unpaired_electrons": {"r²SCAN+rVV10": 3.0, "RPBE": 3.0, "PBEsol": 3.0}, "clean_slab_in_r²SCAN+rVV10": {"work_function_eV": 5.15}, "other_runs": "Those of the lone adatom, the clean slab and the other references are in this pair's record of two atoms, and each smaller cluster's in its own.", "run_times": ["search for a cluster's structures on the learned potential PET-MAD-S v1.6.0 (67 atoms): 335 s on 8 vCPUs (AMD EPYC).", "search for a cluster's structures on the learned potential PET-OMat-S v1.0.0 (67 atoms): 227 s on 8 vCPUs (AMD EPYC).", "r²SCAN+rVV10 points of a first look at a cluster (first steps chosen on PET-MAD-S v1.6.0, corrected to them), in the DFT code, 6 runs (67 atoms): 75 to 306 s each on 8 vCPUs (AMD EPYC, Intel Xeon).", "r²SCAN+rVV10 points of a first look at a cluster (first steps chosen on PET-OMat-S v1.0.0, corrected to them), in the DFT code, 2 runs (67 atoms): 116 to 156 s each on 8 vCPUs (Intel Xeon).", "r²SCAN+rVV10 points that relax a cluster (first steps chosen on PET-OMat-S v1.0.0, corrected to them), in the DFT code (67 atoms): 126 s on 8 vCPUs (AMD EPYC 9755).", "r²SCAN+rVV10 points that relax a cluster, with the search for lower states (first steps chosen on PET-OMat-S v1.0.0, corrected to them), in the DFT code (67 atoms): 1,791 s on 16 vCPUs (Intel Xeon 6975P-C).", "r²SCAN+rVV10 points that relax a cluster, with the search for lower states (first steps chosen on PET-MAD-S v1.6.0, corrected to them), in the DFT code (67 atoms): 1,248 s on 16 vCPUs (AMD EPYC).", "RPBE points that relax a cluster, with the search for lower states (first steps chosen on PET-OMat-S v1.0.0, corrected to them), in the DFT code (67 atoms): 323 s on 16 vCPUs (Intel Xeon 6975P-C).", "PBEsol points that relax a cluster, with the search for lower states (first steps chosen on PET-OMat-S v1.0.0, corrected to them), in the DFT code (67 atoms): 337 s on 16 vCPUs (Intel Xeon 6975P-C).", "r²SCAN+rVV10 single points of a cluster lifted off its slab, with the search for lower states, in the DFT code (3 atoms): 122 s on 8 vCPUs (AMD EPYC 9755)."]}